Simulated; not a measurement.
{"film": "amorphous In–Ga–Zn oxide (In:Ga:Zn = 1:3:6)", "defect": "an oxygen vacancy", "series": "Oxygen vacancies in amorphous In–Ga–Zn oxide (In:Ga:Zn = 1:3:6), from site to site", "method": "Plane-wave PAW DFT in our DFT code, at the one k-point (¼, ¼, ¼) and at the film's own fixed lattice. r²SCAN found the structures, with the middle of a smooth cutoff at 330 eV in the searches and then at 540 eV. HSE06, DD-PBE0 and HISS are single points at those structures, at 510 eV. DD-PBE0 has 1/ε∞ = 0.288 of exact exchange, by the film's calculated ε∞, and HISS is a double range-separated hybrid. An even number of electrons was relaxed without spin, and then tested for a lower magnetic state in r²SCAN, but in the hybrids only at saddles with a narrow gap. \"HSE06, relaxed\" is no single point, but has each structure converged again in HSE06. At each charge DFT relaxed starting structures about the site, and for a full shell that stayed there a learned potential proposed more. The lowest form at the site was taken, which needn't be the lowest in the cell. Where hops were searched, it then settled, step by step, into any lower minimum that it reaches with its electrons kept, either over less than 0.2 eV or, if that minimum is no hop away, by a way no higher than its lowest hop. Values are for the settled form unless they say otherwise. A vacancy lies at that O site of the perfect film which is left over when all O are matched to those by the least movement, so it can move while trapped electrons stay on some of the same metals. An ionised one often settles at another site, and its main level then includes that move. Annealing, which wasn't done, would let an ionised one find lower sites and the glass close up further about it, and so raise its levels. A hop moves an O or H by over 1.5 Å to another site, or changes what an H is bonded to. It keeps any trapped electrons at every minimum and saddle on its way, and in r²SCAN has a barrier back of at least 0.15 eV. Its barrier is r²SCAN's highest saddle over the start, with no zero-point energy or correction for images. Where it has several, those within 0.1 eV of that one were tested too, and some lower ones, as where its prefactor is large. Its rate adds the waiting time over any of them that lengthens the wait by a quarter or more in some method. An untested one may still be the slowest. A rate is along that one way, and counts no time in any minimum but the start. A hop's end may fall further. A single hop may be undone, so these aren't the activation energies of diffusion. Climbing-image nudged elastic bands (NEBs) ran towards the likeliest neighbouring minima. A saddle was sought at each hump, and any that converged was relaxed down both sides, until saddles, or NEBs with no hump, joined the two ends, or a few rounds had run. The lowest hops found are given, with each sort of end in turn. Rates are from harmonic transition-state theory with quantum modes and no thermal expansion, times Skodje and Truhlar's tunnelling factor for a parabolic barrier. A prefactor is one saddle's rate divided by exp(−barrier/kT), so it includes the zero-point energy, which the barrier leaves out. Every method's rate has r²SCAN's prefactor, in which any other mode within 15 cm⁻¹ of zero counts as 15. The modes are the whole cell's, at the lower cutoff. Structures and charges are r²SCAN's. In, Ga and Zn count as bonded to O within 2.65, 2.35 and 2.5 Å, and to H within 2.45, 2.2 and 2.25. A bond to O is broken or made if it passes that by 0.15 Å on both sides. Coordinates are in Å from the O, the vacant site, the H or the middle of two H.", "film's_making": "The film is modelled by 8 cubic, periodic and stoichiometric cells of 154 atoms, with no surface and no hydrogen of their own. A learned potential cooled each from a melt, at 10 K/ps from 1,900 to 700 K, at no pressure. r²SCAN relaxed the cells to zero pressure, though a cube keeps a shear stress of about 1 GPa, and aged them: it put a vacancy (neutral, and +2) or a proton at each O, or a hydride beside each metal atom, relaxed, undid that and relaxed again, and kept any form that was over 0.04 eV lower with no O–O or metal–metal bond. A wider search can still find lower ones. A sputtered or ALD film isn't made so, and its structure may differ.", "known_errors": "At 34 sites r²SCAN's search was repeated with twice the effort and another seed. Of their 50 lowest barriers, 37 stayed within 0.05 eV. The rest moved by a median of 24%, and three several-fold, mostly as the defect began in another form. At the full cutoff and with opposite finite differences, 12 hops' r²SCAN prefactors moved by 0.08 of a decade (root mean square; 20%), but the harmonic approximation itself wasn't tested. Converged again in cells eight times as large, in r²SCAN at the lower cutoff, 61 barriers moved by 0.10 eV (root mean square; 12% of their mean), and most where the defect rearranges the film widely. Nine more had saddles whose filled level lay over r²SCAN's conduction edge or within 0.3 eV of it, and at least four of those ionised. Even with their electrons kept at the defect, the nine fell by 25% on average (17% in HSE06 at those structures), and two by over 75%. At the same structures, 31 r²SCAN barriers differed in VASP by 0.05 eV (root mean square; 6%). Against the RPA at the same structures, 36 barriers of defects with H were on average 12% lower in r²SCAN, and 7 to 8% in HSE06 and DD-PBE0, while HISS's scattered by 12%. For 24 of bare vacancies, the root mean square difference was 5% in HSE06 and DD-PBE0, 10% in r²SCAN and 14% in HISS. ", "lab_check": "We found no measured barrier or rate that is known to be this defect's, so these values are unchecked. Models of films' anneals and transistors' drift that were built on like calculations have missed their tests against measurements.", "cell": {"atoms": "In7 Ga21 Zn42 O84", "side_Å": 12.47, "film's_density_g/cm³": 5.44}, "site": "cell 4, site 70 (GaZn2), an O that was chosen at random, apart from its cell's others", "charges": [{"charge": "+2", "start": {"vacant_O_site_in_the_perfect_film": {"its_metals_(and_how_many_O_each_has)": "Ga at 1.82 Å (4 O), Zn at 1.87 Å (4 O), Zn at 1.94 Å (4 O)", "Bader_charge_e": -1.29, "electron's_potential_energy_over_the_mean_at_O_eV": 0.03}}, "search": "11 relaxations at neighbouring places, 48 NEBs and 52 saddles", "hops": [{"hop": "the vacancy moves", "saddles_on_the_way": 2, "at_the_highest": "a rearrangement on the way", "film's_change": {"furthest_move": "O by 2.05 Å", "move_over_0.5_Å": "7 O, 8 Zn, 1 Ga and 1 In", "bonds_broken": "1 In–O, 2 Ga–O and 9 Zn–O", "bonds_made": "1 In–O, 1 Ga–O and 12 Zn–O"}, "saddle": {"its_unstable_mode_moves_most": "Ga", "moving_O's_metals": "Zn at 1.85 Å (4 O), Zn at 2.00 Å (4 O), Zn at 2.06 Å (5 O)", "atoms_within_3.5_Å_of_the_moving_O_xyz": "O 0.00 0.00 0.00; Zn 1.08 -0.51 -1.41; Zn -1.61 0.41 -1.11; Zn -0.14 -1.41 1.49; Ga 1.20 1.52 1.58; O 0.69 0.13 2.51; O -2.44 1.54 0.30; O 0.34 2.90 0.70; O -1.93 -1.50 -1.86; O 0.67 -2.60 -1.52; O 0.30 0.47 -3.07; O -2.03 -0.98 2.38; Zn -2.23 0.97 2.22; Ga -1.12 -2.99 -1.07; O 2.88 -0.23 -1.97; O -1.41 -3.11 0.73", "imaginary_wavenumber_cm⁻¹": 78}, "end": {"metals_about_the_emptied_site": "GaZn3"}, "end_over_the_start_eV": {"r²SCAN": -0.78, "HSE06": -0.86, "DD-PBE0": -0.9, "HISS": -0.94, "HSE06, relaxed": -0.86}, "barrier_eV": {"r²SCAN": 0.36, "HSE06": 0.42, "DD-PBE0": 0.43, "HISS": 0.46, "HSE06, relaxed": 0.42}, "barrier's_range_across_methods": {"eV": 0.1, "percent_of_their_mean": 23}, "zero-point_change_eV": -0.04, "other_saddles_that_slow_it": [{"over_r²SCAN's_highest_eV": {"r²SCAN": -0.13, "HSE06": -0.18, "DD-PBE0": -0.21, "HISS": -0.3}, "imaginary_wavenumber_cm⁻¹": 48, "zero-point_change_eV": 0.01, "prefactor_THz": {"100 °C": 7.3, "250 °C": 8.4, "400 °C": 9.0}}], "rates": {"100 °C": {"prefactor_THz": 50.0, "log10_of_the_rate_per_second": {"r²SCAN": 8.7, "HSE06": 8.0, "DD-PBE0": 7.9, "HISS": 7.5, "HSE06, relaxed": 8.0}, "range_in_decades": 1.3}, "250 °C": {"prefactor_THz": 44.0, "log10_of_the_rate_per_second": {"r²SCAN": 10.0, "HSE06": 9.6, "DD-PBE0": 9.5, "HISS": 9.2, "HSE06, relaxed": 9.6}, "range_in_decades": 0.8}, "400 °C": {"prefactor_THz": 42.0, "log10_of_the_rate_per_second": {"r²SCAN": 10.7, "HSE06": 10.4, "DD-PBE0": 10.4, "HISS": 10.2, "HSE06, relaxed": 10.4}, "range_in_decades": 0.6}}, "notes": ["Its rates count the other saddle given too, while the barrier and the prefactor beside them are those of r²SCAN's highest alone. A height over it is from single points at both saddles, as the search left them, with spin tested only at a narrow gap. Relaxed HSE06 takes HSE06's."]}, {"hop": "the vacancy moves", "saddles_on_the_way": 2, "film's_change": {"furthest_move": "O by 1.77 Å", "move_over_0.5_Å": "10 O, 6 Zn and 2 Ga", "bonds_broken": "2 Ga–O and 8 Zn–O", "bonds_made": "2 Ga–O and 7 Zn–O"}, "saddle": {"its_unstable_mode_moves_most": "O", "moving_O's_metals": "Ga at 1.85 Å (3 O), Zn at 1.90 Å (4 O), Zn at 2.17 Å (4 O)", "atoms_within_3.5_Å_of_the_moving_O_xyz": "O 0.00 0.00 0.00; Ga 1.07 -0.72 1.33; Zn 0.73 1.24 -1.25; Zn -1.97 0.90 0.07; Zn 0.36 -2.31 -1.53; O 0.26 -2.10 2.08; O 2.21 0.50 2.10; O -1.05 -2.91 -0.47; O -3.11 -0.78 0.04; O 2.28 2.28 -0.41; O -0.20 2.91 -1.72; O 1.96 0.62 -2.70; O -2.18 2.18 1.51; Zn -2.53 -1.89 -1.46; Zn -0.65 2.33 2.52", "imaginary_wavenumber_cm⁻¹": 77}, "end": {"metals_about_the_emptied_site": "GaZn3"}, "end_over_the_start_eV": {"r²SCAN": 0.06, "HSE06": 0.01, "DD-PBE0": -0.03, "HISS": -0.14, "HSE06, relaxed": -0.02}, "barrier_eV": {"r²SCAN": 0.79, "HSE06": 0.8, "DD-PBE0": 0.79, "HISS": 0.74, "HSE06, relaxed": 0.75}, "barrier's_range_across_methods": {"eV": 0.06, "percent_of_their_mean": 7}, "zero-point_change_eV": -0.02, "rates": {"100 °C": {"prefactor_THz": 1300.0, "log10_of_the_rate_per_second": {"r²SCAN": 4.4, "HSE06": 4.3, "DD-PBE0": 4.4, "HISS": 5.1, "HSE06, relaxed": 4.9}, "range_in_decades": 0.8}, "250 °C": {"prefactor_THz": 1400.0, "log10_of_the_rate_per_second": {"r²SCAN": 7.5, "HSE06": 7.4, "DD-PBE0": 7.5, "HISS": 8.0, "HSE06, relaxed": 7.9}, "range_in_decades": 0.5}, "400 °C": {"prefactor_THz": 1500.0, "log10_of_the_rate_per_second": {"r²SCAN": 9.2, "HSE06": 9.2, "DD-PBE0": 9.2, "HISS": 9.6, "HSE06, relaxed": 9.5}, "range_in_decades": 0.4}}, "notes": ["Its prefactor is unusually large, as the modes are much softer at the saddle. The harmonic rate may be too high, or another of its saddles may limit it."]}, {"hop": "the vacancy moves", "saddles_on_the_way": 4, "film's_change": {"furthest_move": "O by 2.18 Å", "move_over_0.5_Å": "16 O, 7 Zn, 3 Ga and 2 In", "bonds_broken": "4 In–O, 4 Ga–O and 8 Zn–O", "bonds_made": "3 In–O, 3 Ga–O and 9 Zn–O"}, "saddle": {"its_unstable_mode_moves_most": "O", "moving_O's_metals": "Ga at 1.83 Å (4 O), Zn at 1.91 Å (4 O), In at 2.52 Å (6 O)", "atoms_within_3.5_Å_of_the_moving_O_xyz": "O 0.00 0.00 0.00; Ga 1.03 1.33 -0.72; Zn -1.66 -0.73 -0.60; In 1.55 -1.59 -1.20; Ga -1.00 1.14 2.16; O 2.15 1.85 0.66; O -0.15 2.53 -1.52; O 1.04 -2.80 0.38; O 1.50 -0.44 2.65; O 2.30 0.73 -1.94; Ga 2.73 0.31 1.56; Zn 0.75 -2.21 2.27; O 3.18 -0.89 0.12; O -2.40 0.06 -2.28; O -3.13 -1.03 0.54; O -1.69 -0.26 2.98", "imaginary_wavenumber_cm⁻¹": 181}, "end": {"metals_about_the_emptied_site": "InZn2"}, "end_over_the_start_eV": {"r²SCAN": -0.07, "HSE06": -0.1, "DD-PBE0": -0.12, "HISS": -0.21, "HSE06, relaxed": -0.1}, "barrier_eV": {"r²SCAN": 0.91, "HSE06": 0.97, "DD-PBE0": 1.0, "HISS": 1.06, "HSE06, relaxed": 0.97}, "barrier's_range_across_methods": {"eV": 0.15, "percent_of_their_mean": 15}, "zero-point_change_eV": -0.06, "rates": {"100 °C": {"prefactor_THz": 1200.0, "log10_of_the_rate_per_second": {"r²SCAN": 2.8, "HSE06": 1.9, "DD-PBE0": 1.5, "HISS": 0.8, "HSE06, relaxed": 2.0}, "range_in_decades": 2.0}, "250 °C": {"prefactor_THz": 1100.0, "log10_of_the_rate_per_second": {"r²SCAN": 6.3, "HSE06": 5.6, "DD-PBE0": 5.3, "HISS": 4.9, "HSE06, relaxed": 5.7}, "range_in_decades": 1.4}, "400 °C": {"prefactor_THz": 1000.0, "log10_of_the_rate_per_second": {"r²SCAN": 8.2, "HSE06": 7.7, "DD-PBE0": 7.5, "HISS": 7.1, "HSE06, relaxed": 7.7}, "range_in_decades": 1.1}}}]}, {"charge": "0", "start": {"vacant_O_site_in_the_perfect_film": {"its_metals_(and_how_many_O_each_has)": "Ga at 1.82 Å (4 O), Zn at 1.87 Å (4 O), Zn at 1.94 Å (4 O)", "Bader_charge_e": -1.29, "electron's_potential_energy_over_the_mean_at_O_eV": 0.03}, "trapped_electrons": {"of_the_highest_filled_level": "Zn with 3 O has 22% (and gains 0.46 e), Ga with 3 O has 20% (and gains 0.72 e)", "closest_of_those_metals": "Zn–Ga at 2.34 Å, against 3.13 in the perfect film"}}, "search": "12 relaxations at neighbouring places, 36 NEBs and 33 saddles", "ionising": "It can give electrons to the conduction band. In r²SCAN the lowest such way found has its top 1.33 eV over the start. That is only an upper bound, and has no rate, since the band lies well over its true edge at this k-point. That way is lower than any hop that was found at this charge, so in r²SCAN it would probably ionise first.", "hops": [{"hop": "the vacancy moves", "saddles_on_the_way": 5, "film's_change": {"furthest_move": "O by 3.17 Å", "move_over_0.5_Å": "4 O, 4 Zn and 2 Ga", "bonds_broken": "2 Ga–O and 8 Zn–O", "bonds_made": "3 Ga–O and 4 Zn–O"}, "saddle": {"its_unstable_mode_moves_most": "O", "moving_O's_metals": "Zn at 1.90 Å (4 O), Zn at 2.07 Å (4 O), Ga at 2.10 Å (4 O), Zn at 2.14 Å (4 O)", "atoms_within_3.5_Å_of_the_moving_O_xyz": "O 0.00 0.00 0.00; Zn 0.80 1.33 -1.10; Zn -1.84 0.91 0.18; Ga 1.44 -0.87 1.26; Zn 0.45 -1.75 -1.14; O 0.32 -1.85 2.32; O -0.91 -2.89 -0.30; O -3.04 -0.76 0.21; O 2.26 0.55 2.26; Zn -2.42 -1.84 -1.29; O 2.35 2.36 -0.23; O 2.08 0.73 -2.53; O -0.10 3.02 -1.56; O -0.33 -1.61 -3.00; O -2.08 2.15 1.67; Zn -0.52 2.20 2.66", "imaginary_wavenumber_cm⁻¹": 112}, "end": {"trapped_electrons": {"of_the_highest_filled_level": "Zn with 3 O has 15% (and gains 0.47 e), Zn with 3 O has 15% (and gains 0.35 e), Zn with 3 O has 13% (and gains 0.32 e)", "closest_of_those_metals": "Zn–Zn at 2.43 Å, against 2.81 in the perfect film"}, "metals_about_the_emptied_site": "GaZn3"}, "end_over_the_start_eV": {"r²SCAN": 0.5, "HSE06": 0.49, "DD-PBE0": 0.54, "HISS": 0.64, "HSE06, relaxed": 0.48}, "barrier_eV": {"r²SCAN": 1.67, "HSE06": 1.87, "DD-PBE0": 2.07, "HISS": 2.39, "HSE06, relaxed": 1.91}, "barrier's_range_across_methods": {"eV": 0.72, "percent_of_their_mean": 36}, "zero-point_change_eV": -0.09, "rates": {"100 °C": {"prefactor_THz": 1500.0, "log10_of_the_rate_per_second": {"DD-PBE0": -12.8}}, "250 °C": {"prefactor_THz": 1100.0, "log10_of_the_rate_per_second": {"DD-PBE0": -4.9}}, "400 °C": {"prefactor_THz": 980.0, "log10_of_the_rate_per_second": {"DD-PBE0": -0.5}}}, "notes": ["At the saddle, in r²SCAN, HSE06, HISS and relaxed HSE06, the highest filled level lies over the conduction edge or within 0.3 eV of it, so in a larger cell the band may take its electrons.", "At the saddle, the program warns of gap_may_close in relaxed HSE06."]}]}], "note_on_the_runs": "A run of rough relaxations has up to four, with the time of all and the steps of the longest.", "run_times": ["rough r²SCAN relaxations of a search, in our DFT code, 6 runs (153 atoms): 272 to 473 s each on 8 vCPUs (AMD EPYC).", "rough r²SCAN bands, with their saddles and descents, in our DFT code, 84 runs (153 atoms): 113 to 2,747 s each on 8 vCPUs (AMD EPYC, Intel Xeon).", "r²SCAN saddle search and single point, in our DFT code, 5 runs (153 atoms): 266 to 501 s each on 8 vCPUs (AMD EPYC, Intel Xeon).", "single points in HSE06, DD-PBE0, HISS, with the search for lower states, in our DFT code, 3 runs (153 atoms): 38 to 40 s each on one H100.", "HSE06 saddle search and single point, in our DFT code, 2 runs (153 atoms): 31 to 32 s each on one H100.", "r²SCAN relaxation and single point, in our DFT code, 4 runs (153 atoms): 134 to 222 s each on 8 vCPUs (AMD EPYC).", "single points in HSE06, DD-PBE0, HISS, with the search for lower states, in our DFT code, 5 runs (153 atoms): 33 to 182 s each on one H200.", "HSE06 relaxation and single point, in our DFT code, 3 runs (153 atoms): 20 to 40 s each on one H200.", "the whole cell's rough r²SCAN force constants, by finite differences, in our DFT code, 4 runs (153 atoms): 145 to 165 s each on one H100.", "HSE06 saddle search and single point, in our DFT code, 2 runs (153 atoms): 25 to 45 s each on one H200.", "the whole cell's rough r²SCAN force constants, by finite differences, in our DFT code, 3 runs (153 atoms): 154 to 164 s each on one H200.", "HSE06 relaxation and single point, in our DFT code (153 atoms): 24 s on one H100.", "single points in r²SCAN, HSE06, DD-PBE0, HISS, with the search for lower states, in our DFT code, 2 runs (153 atoms): 45 to 112 s each on one H100."]}